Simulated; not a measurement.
{"formula": "FrAg4Cl7", "space_group": "Immm", "property": "magnetic ground state among collinear orders", "method": {"name": "r²SCAN+rVV10", "program": "dft", "known_error": "On oxides and halides that come out as metals without a U in our tests, it told rightly whether a magnet has a net moment or is an antiferromagnet in 25 of 44, and gave moments to 32 of 38 that have no magnetic order."}, "notes": ["The moments are spins alone, and a site's is that within a sphere whose radius is about 0.4 of its atom's shortest bond.", "A label such as Ag1 counts that element's sites, in the structure's order.", "The values with spin–orbit coupling rest on a further run, with no atom moved and the spins started along c. All the others leave it out.", "Nearly all the compounds of Fr from which the hull is built are copies of like elements' compounds, so a missing competing phase is likelier than usual.", "Without a U, r²SCAN+rVV10 can turn an insulating oxide or halide with moments into a metal.", "r²SCAN+rVV10 can give a metal moments that are too large, or that the real one lacks, and can choose the wrong order."], "caution": "Some of these results are doubtful; see the notes after them.", "structure": {"cell": {"a": 5.266, "b": 5.59, "c": 20.183}, "sites": [["Fr", "2a", 0, 0, 0], ["Ag", "4i", 0, 0, 0.3785], ["Ag", "4j", 0.5, 0, 0.2486], ["Cl", "2c", 0.5, 0.5, 0], ["Cl", "4i", 0, 0, 0.2521], ["Cl", "4j", 0.5, 0, 0.1239], ["Cl", "4j", 0.5, 0, 0.3754]], "relaxed_in": "r²SCAN+rVV10", "starting_structure": "a guess, made by putting other elements into another crystal's structure, with its cell estimated from like compounds, by learned potentials and a fit to DFT's volumes"}, "values": {"magnetic_order": "ferromagnetic", "kind_of_order_is_decided_in_this_method": false, "net_moment_μB_per_formula_unit": 0.83, "magnetisation_T": 0.032, "site_moments_μB": {"Ag1": 0.04, "Ag2": 0.16, "Cl2": 0.07, "Cl3": 0.06, "Cl4": 0.06}, "spin_polarisation_at_fermi_level_percent": -8, "with_spin_orbit": {"sizes_of_spin_moments_μB": {"Ag": {"from": 0.02, "to": 0.18}}, "net_spin_moment_μB_per_formula_unit": 0.87}, "without_it_on_the_same_k_points": {"sizes_of_spin_moments_μB": {"Ag": {"from": 0.02, "to": 0.18}}, "net_spin_moment_μB_per_formula_unit": 0.89}, "list_of_orders": [{"order": "parallel spins", "energy_meV_per_magnetic_atom": 0}, {"order": "spins opposed in none of the Ag2–Ag2 pairs at 3.80 Å and all at 10.18 Å", "energy_meV_per_magnetic_atom": 0.1}, {"order": "spins opposed in all of the Ag2–Ag2 pairs at 3.80 Å and all at 10.18 Å", "energy_meV_per_magnetic_atom": 0.9}, {"order": "no moments", "energy_meV_per_magnetic_atom": 2.3}]}, "ground_state": {"method": "r²SCAN+rVV10", "program": "dft", "energy_above_hull_meV_per_atom": 11}, "notes_on_the_results": {"notes": ["By their coarse meshes of k-points, the list's energies can be several meV off.", "The polarisation is averaged over about 0.1 eV, and is negative since it favours the minority spin.", "The magnetic order is undecided, since the lowest states are too close to rank with confidence. One of them has opposed spins and no net moment, and the values are for another. The pairs that Cl bridges at over 140° are Ag–Cl–Ag at 5.27 Å (177°) and 5.59 Å (179°).", "This is the lowest state found from nine collinear starts. The list's distances and energies, per magnetic atom, are from rougher runs with fewer k-points, on the structure to which parallel spins first relaxed. The atoms that count as magnetic here are half of the Ag."]}}